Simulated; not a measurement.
{"formula": "Ac2MgIrO6", "space_group": "P2_1/c", "property": "orbital make-up of the electronic states", "method": {"name": "r²SCAN, with Löwdin's projections of the states", "program": "our DFT code", "known_error": "In our tests on 61 crystals, our DFT code and VASP agreed within 0.05 eV on a centre and 1 point on a share nine times in ten, but another choice of orbitals often changes a share by 10 to 60% of itself, and typically moves a centre by 0.1 eV, or by 0.3 for an early metal's d and 0.7 for a metal's p."}, "notes": ["Our DFT code projects the states on free atoms' orbitals, made orthogonal by Löwdin's method, and our own script averages over energy, so counts and shares are approximate.", "A shell's centre is the mean energy of the middle 80% of its filled states, over all its element's atoms, and its marks are the means around their 10% and 90% points. Its count includes its share of the bonds, so a formally empty shell has one too.", "What a shell has below the lowest energy that is counted, as in the 2s bands of N, O and F, is left out, so its count can be short.", "Energies are from the Fermi level, and states are counted down to −12 eV. A shell may have gaps between its marks, so its centre is a mean and needn't be a level. Weight in a distant band can pull a mark far out, and the centre too.", "Densities of states are of both spins, and are converged to about 5%, except beside narrow peaks and in dips. Those at the Fermi level are averaged over about 0.1 eV, so beside a steep edge they take in its tail.", "The rest of the states lies in shells that aren't named, such as most elements' outer s, or in no orbital, as between the atoms. Most metals' empty p shells aren't projected on, so their neighbours' counts and shares take in part of that weight.", "The d shell of Ac is wide enough to take in part of the neighbours' states, so its weight in the filled states and at the Fermi level can be too high.", "The f shell of Ac is empty in the free atom, so its count is mixed in from other states, and its weight in the filled states and at the Fermi level depends much on the projection.", "These states are calculated without spin–orbit coupling, which would split Ir 5d.", "The remaining notes are on the crystal's structure and ground state.", "Without a U, r²SCAN can turn an insulating oxide or halide with moments into a metal.", "The magnetic orders were compared without spin–orbit coupling, which is strong on Ir, and can change which is lowest.", "r²SCAN can give a metal moments that are too large, or that the real one lacks, and can choose the wrong order."], "structure": {"cell": {"a": 5.762, "b": 5.637, "c": 9.825, "beta": 126.1}, "sites": [["Mg", "2a", 0, 0, 0], ["Ac", "4e", 0.2534, 0.0095, 0.7501], ["Ir", "2d", 0.5, 0, 0.5], ["O", "4e", 0.1929, 0.0021, 0.2529], ["O", "4e", 0.2714, 0.7376, 0.0345], ["O", "4e", 0.2944, 0.2444, 0.0315]], "relaxed_in": "r²SCAN", "starting_structure": "a guess, made by putting other elements into another crystal's structure, and relaxing or resizing it with learned potentials"}, "values": {"filled_shells": {"Ac 6d": {"electrons_per_atom": 1.1, "centre_eV": -4.33, "lower_mark_eV": -6.4, "upper_mark_eV": -1.8}, "Ac 5f": {"electrons_per_atom": 0.4, "centre_eV": -3.96, "lower_mark_eV": -6.5, "upper_mark_eV": -1.8}, "Ir 5d": {"electrons_per_atom": 6.6, "centre_eV": -3.65, "lower_mark_eV": -6.6, "upper_mark_eV": -0.3}, "O 2p": {"electrons_per_atom": 4.9, "centre_eV": -3.94, "lower_mark_eV": -6.4, "upper_mark_eV": -2.0}}, "states_at_the_fermi_level_per_eV_per_atom": 0.12, "mean_states_per_eV_per_atom_in_ranges_from_the_fermi_level": {"−1.5 to 0 eV": 0.33, "−0.3 to 0 eV": 0.31, "0 to 0.3 eV": 0.28, "0 to 1.5 eV": 0.067}, "shares_at_the_fermi_level_percent": {"Ir 5d": 58, "O 2p": 36, "Ac 6d": 3, "Ac 5f": 1, "the rest": 2}, "states_at_the_fermi_level_per_eV_per_atom_of_its_element": {"Ac 6d": 0.02, "Ac 5f": 0.008, "Ir 5d": 0.72, "O 2p": 0.074}}, "ground_state": {"method": "r²SCAN", "program": "our DFT code", "energy_above_hull_meV_per_atom": 0, "magnetic_order": "ferromagnetic"}, "notes_on_the_results": {"notes": ["Within 1.5 eV of the Fermi level the density of states, per eV and atom and averaged over about 0.1 eV, is highest (0.80) at −0.45 eV. It stays above half of that from −0.68 to −0.18 eV. Within 1.5 eV of the Fermi level it is lowest (0.000) at the upper end of that range.", "The remaining notes are on the crystal's structure and ground state.", "Spin–orbit coupling takes the ground state's density of states at the Fermi level from 0.12 to 0.19 per eV per atom."]}, "run_times": {"this_property": ["Our DFT code, r²SCAN single point with density of states (20 atoms, 210 k-points, 1,296-point k-mesh for the density of states, spin-polarised): 5.0 min on 16 vCPUs (Intel Xeon)."]}}